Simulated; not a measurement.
{"formula": "KOsF8", "space_group": "P4/nmm", "property": "altermagnetism and spin splitting", "method": {"name": "r²SCAN", "program": "dft", "known_error": "Its classing of a given order agreed with a second analysis for all 137 antiferromagnets in our tests, so it is as sure as the calculated order and structure."}, "notes": ["In the calculated order, spins are opposed in all of the Os–Os pairs at 4.93 Å and in none at 5.31 Å. The real crystal's pattern can be another.", "The values leave out spin–orbit coupling.", "The remaining notes are on the crystal's structure and ground state.", "The magnetic orders were compared without spin–orbit coupling, which is strong on Os, and can change which is lowest.", "r²SCAN can choose the wrong magnetic order, or give one to a crystal that really has none."], "caution": "The crystal's structure or ground state is in some doubt; see the notes after the results.", "values": {"is_altermagnet": false, "largest_spin_moment_within_a_sphere_μB": 0.47}, "structure": {"origin_choice": 2, "cell": {"a": 7.34, "c": 4.931}, "sites": [["K", "2a", 0.75, 0.25, 0], ["Os", "2c", 0.25, 0.25, 0.3884], ["F", "8i", 0.25, 0.0303, 0.5896], ["F", "8j", 0.0955, 0.0955, 0.1787]], "relaxed_in": "r²SCAN", "starting_structure": "a guess, made by putting other elements into another crystal's structure, and relaxing or resizing it with learned potentials"}, "ground_state": {"method": "r²SCAN", "program": "dft", "energy_above_hull_meV_per_atom": 0, "magnetic_order": "antiferromagnetic"}, "notes_on_the_results": {"notes": ["It isn't an altermagnet, since a translation takes one spin's atoms to the other's, which makes the two spins' bands the same at every k-point. None of the orders that were searched is one.", "The remaining notes are on the crystal's structure and ground state.", "Without a U, the gap in r²SCAN of a compound with moments on an open d shell can be several times too narrow."]}}